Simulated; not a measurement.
{"property": "how strain changes a point defect's energies", "host": "silicon", "formula": "Si", "defect": "In on a site of Si paired with an interstitial H", "symbol": "In_Si–H_i", "method": "Plane-wave PAW DFT, in a supercell of 256 sites with one k-point away from Γ, Gaussian smearing of 0.01 eV and no symmetry, at 0 K and without vibrations, dispersion or spin–orbit coupling. Each charge starts from its own lowest site, structure and spin, which a search of many sites, rebonded shapes and random moves had found in r²SCAN and HSE06, without strain and with an older build. HSE06 relaxed the atoms to 0.005 eV/Å without strain, and to 0.01 at each strain of the series. DD-r²SCAN and r²SCAN each moved the atoms again, without strain. Each method has its own lattice and elastic constants, and its cutoff's middle is 510 eV in HSE06, 570 eV in DD-r²SCAN and 570 eV in r²SCAN. DD-r²SCAN is a dielectric-dependent global hybrid on r²SCAN, whose 8.5% of exact exchange is the inverse of r²SCAN's optical permittivity. G₀W₀ gives only the slope of the host's gap, on r²SCAN's orbitals and lattice and among 6×6×6 k-points, and warned that its gap or screening isn't converged. Each relaxed cell was searched for lower electronic states. A strained one starts from the unstrained structure and magnetic order, so another form may come lower under strain. Dipoles come from the stress less the perfect supercell's, averaged over the defect's own symmetry.", "known_error": "Against measurements, and as a share of their mean size, HSE06 missed the volumes of 12 dopants in Si, Ge, GaAs and diamond by 20% on average, the pressure shifts of 16 levels in Si, Ge, GaAs and InP by 19%, and the traceless dipoles of 6 defects in Si and diamond by 26%, with every clear sign right. Most of those levels' shifts are largely the band's own. No other host was checked, and so no oxide or nitride.", "definitions": "Strain and stress are positive in tension. The conventional cell's a lies along x and its b in the plane of x and y, and tensors are listed as xx, yy, zz, yz, xz and xy. The elastic dipole is minus the formation energy's slope in the strain, with the atoms' chemical potentials fixed. The relaxation volume is that energy's slope in the pressure, where 1 Å³ is 6.24 meV/GPa. It's the crystal's change of volume at a fixed number of sites. An atom's listed neighbours are only its nearest, and may leave out bonds that are over about a tenth longer. Under biaxial strain the crystal is a film on the named plane with a free face, and under uniaxial stress a bar along the named direction with free sides, both by linear elasticity. Slopes are for the printed orientation under each equivalent plane or direction. The series takes at each sign the one that lowers the energy most, as if the defect could turn.", "notes": ["At a biaxial strain of +1% in HSE06, the charge 0 may have changed its form, as an atom moved 0.48 Å.", "At a biaxial strain of +2% in HSE06, the charge 0 may have changed its form, as an atom moved 0.48 Å.", "At a uniaxial strain of +1% in HSE06, the charge 0 may have changed its form, as an atom moved 0.45 Å."], "host_crystal": {"space_group": "Fd-3m", "a_b_c_Å": {"HSE06": [5.439, 5.439, 5.439], "DD-r²SCAN": [5.438, 5.438, 5.438], "r²SCAN": [5.444, 5.444, 5.444]}, "volume_per_atom_Å3": {"HSE06": 20.11, "DD-r²SCAN": 20.1, "r²SCAN": 20.17}, "bulk_modulus_GPa": {"HSE06": 98, "DD-r²SCAN": 99, "r²SCAN": 97}, "elastic_constants_in_HSE06_GPa": {"C11": 169, "C12": 63, "C44": 81}, "band_gap_eV": {"HSE06": 1.14, "DD-r²SCAN": 1.13, "r²SCAN": 0.77}, "gap_under_pressure_meV_per_GPa": {"HSE06": -17.8, "DD-r²SCAN": -17.0, "r²SCAN": -17.7, "G₀W₀": -15.4}}, "states": [{"charge": 0, "net_spin_μB": 0, "structure_in_HSE06": {"point_group_within_0.04_Å": "m", "in_words": "One H lies between the sites, with 1 Si at 1.50 Å and 1 In at 1.89 Å. One In has 1 H at 1.89 Å and 3 Si at 2.48 to 2.51 Å, and lies 0.50 Å from a site of Si, which in the perfect crystal has 4 neighbours at a mean 2.35 Å. The host's other largest moves are Si by 0.39 Å.", "nearest_atoms_Å": ["In -0.74 0.41 0.42", "H 0.74 -0.41 -0.42", "Si 1.21 -1.42 -1.42", "Si -1.92 1.65 -1.38", "Si -1.92 -1.39 1.65", "Si 1.07 1.65 1.65"]}, "Bader_charges_and_volumes_in_HSE06": "H -0.68 e and 8.3 Å³; In +0.41 e and 22.9 Å³", "elastic_dipole_eV": {"HSE06": [12.2, 11.1, 11.1, -0.6, -0.7, -0.7], "DD-r²SCAN": [12.2, 11.2, 11.2, -0.6, -0.7, -0.7], "r²SCAN": [12.1, 11.0, 11.0, -0.5, -0.7, -0.7]}, "relaxation_volume_Å3": {"HSE06": 18.7, "DD-r²SCAN": 18.7, "r²SCAN": 18.8}, "slopes_of_the_formation_energy": {"meV_per_%_of_biaxial_strain": {"(0 0 1), (0 1 0)": {"HSE06": -151, "DD-r²SCAN": -152, "r²SCAN": -150}, "(1 0 0)": {"HSE06": -131, "DD-r²SCAN": -133, "r²SCAN": -132}}, "meV_per_%_of_strain_under_uniaxial_stress": {"[1 1 0], [1 0 1]": {"HSE06": -63, "DD-r²SCAN": -63, "r²SCAN": -63}, "[1 -1 0], [1 0 -1]": {"HSE06": -78, "DD-r²SCAN": -79, "r²SCAN": -78}, "[0 1 1]": {"HSE06": -54, "DD-r²SCAN": -57, "r²SCAN": -56}, "[0 1 -1]": {"HSE06": -68, "DD-r²SCAN": -68, "r²SCAN": -67}}}}], "agreement_of_the_methods": "Each of the defect's volumes and slopes has 3 methods. Of the 7 that aren't close to zero, they agree on every sign, and their range is a median 1% of the largest size.", "series_in_HSE06": {"hydrostatic_pressure": {"volume_change_%": [-1.5, 0.0, 1.5], "pressure_GPa": [1.52, 0.0, -1.42], "band_gap_eV": [1.109, 1.136, 1.162], "charge_0": {"change_in_formation_energy_meV": [172, 0, -171], "mean_distance_from_H_to_its_1_nearest_Si_Å": [1.499, 1.495, 1.493], "mean_distance_from_In_to_its_1_nearest_H_Å": [1.883, 1.886, 1.891]}}, "biaxial_strain_on_(0 0 1)_unless_another_is_named": {"strain_%": [-2.0, -1.0, 0.0, 1.0, 2.0], "stress_GPa": [-3.92, -1.9, 0.0, 1.8, 3.49], "volume_change_per_unit_strain": 1.26, "band_gap_eV": [0.89, 1.015, 1.136, 0.965, 0.8], "charge_0": {"plane": ["(1 0 0)", "(1 0 0)", null, "(0 0 1)", "(0 0 1)"], "change_in_formation_energy_meV": [248, 127, 0, -159, -322], "mean_distance_from_H_to_its_1_nearest_Si_Å": [1.501, 1.499, 1.495, 1.495, 1.497], "mean_distance_from_In_to_its_1_nearest_H_Å": [1.891, 1.89, 1.886, 1.897, 1.911]}}, "uniaxial_stress_along_[1 1 0]_unless_another_is_named": {"strain_%": [-1.0, 0.0, 1.0], "stress_GPa": [-1.76, 0.0, 1.7], "volume_change_per_unit_strain": 0.59, "band_gap_eV": [1.027, 1.136, 1.048], "charge_0": {"direction": ["[0 1 1]", null, "[1 -1 0]"], "change_in_formation_energy_meV": [50, 0, -85], "mean_distance_from_H_to_its_1_nearest_Si_Å": [1.5, 1.495, 1.495], "mean_distance_from_In_to_its_1_nearest_H_Å": [1.89, 1.886, 1.896]}}}, "run_times": ["HSE06 relaxation and search for lower states of the perfect supercell, in the DFT code (256 atoms): 48 s on one H200.", "HSE06 relaxation and search for lower states, in the DFT code (257 atoms): 51 s on one H200.", "HSE06 relaxations and searches for lower states under strain of the perfect supercell, in the DFT code, 5 runs (256 atoms): 83 to 147 s each on one H200.", "HSE06 relaxations and searches for lower states under strain, in the DFT code (257 atoms): 352 s on one H200.", "DD-r²SCAN relaxation and search for lower states of the perfect supercell, in the DFT code (256 atoms): 62 s on one H200.", "DD-r²SCAN relaxation and search for lower states, in the DFT code (257 atoms): 62 s on one H200.", "r²SCAN relaxation and search for lower states of the perfect supercell, in the DFT code (256 atoms): 229 s on 16 vCPUs (AMD EPYC).", "r²SCAN relaxation and search for lower states, in the DFT code (257 atoms): 293 s on 16 vCPUs (Intel Xeon)."]}